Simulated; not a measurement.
{"series": "Core-level shifts of the host's atoms around a guest on a site of Zn next to an interstitial H in zinc-blende ZnSe", "what_changes": "the guest and the charge, and with them at times the shape or the kind of site", "about": "These values are gathered from the members' own records, and the series may have further members that aren't given here. A pair of members is compared in the methods that have both. The methods disagree on it if two put it in opposite orders, each by more than any stated margin, and it's otherwise too close to tell if one is within that margin. Signs are counted likewise. A percentage is null where the mean size is within the margin. Agreement between methods doesn't show that they're right.", "quantities": [{"quantity": "the Se 3d shift of any Se that is bonded to H, or else of the defect's own Se, or else of the one whose bonds it changes most, or if our count of bonds finds none, of the one within 5.5 Å that has the largest initial-state shift, against its own site in the perfect crystal (or, if it's on none, the mean of the sites), in eV", "methods_and_checks": ["Each is a ΔSCF shift in VASP, with a whole core hole, on r²SCAN's structure in a cell of 216 sites, and is positive for a higher binding energy. A small v is a vacancy. This method missed its lab check: r²SCAN's shifts of hosts' atoms were a mean 56% off those measured for the same bonds at surfaces, at interfaces and in films, mostly too large at charged defects and too small at neutral ones, and its shifts of guests were 89% off. That of Si–H in silicon had the wrong sign, and no metal's line was checked."], "members": [{"member": "Al_Zn–H_i(0)", "note": "The Se is on or near a site of its own, 2.4 Å from the nearest part of the defect, and has 1 Al at 2.44 Å and 3 Zn at 2.46 to 2.48 Å.", "r²SCAN": 0.08, "HSE06": 0.09, "PBEsol": 0.06}, {"member": "In_Zn–H_i(0)", "note": "The Se is on or near a site of its own, 2.8 Å from the nearest part of the defect, and has 3 Zn at 2.46 Å and 1 In at 2.84 Å.", "r²SCAN": -0.06, "HSE06": -0.06, "PBEsol": -0.07}, {"member": "Li_Zn–H_i(0)", "note": "The Se is on or near a site of its own, 1.5 Å from the nearest part of the defect, and has 1 H at 1.47 Å and 3 Zn at 2.52 Å.", "r²SCAN": 1.1, "HSE06": 1.12, "PBEsol": 0.95}], "agreement": {"margin": 0.1, "all methods": {"on_each_member's_sign": {"agree": 1, "disagree": 0, "too_close_to_tell": 2}, "on_each_pair's_order": {"agree": 3, "disagree": 0}}, "HSE06 against r²SCAN": {"on_each_member's_sign": {"agree": 1, "disagree": 0, "too_close_to_tell": 2}, "on_each_pair's_order": {"agree": 3, "disagree": 0}, "mean_difference": 0.01, "mean_absolute_difference_as_percent_of_the_mean_size": 2.4, "mean_absolute_difference_in_changes_between_members_as_percent_of_their_mean_size": 1.7}, "PBEsol against r²SCAN": {"on_each_member's_sign": {"agree": 1, "disagree": 0, "too_close_to_tell": 2}, "on_each_pair's_order": {"agree": 3, "disagree": 0}, "mean_difference": -0.06, "mean_absolute_difference_as_percent_of_the_mean_size": 14.5, "mean_absolute_difference_in_changes_between_members_as_percent_of_their_mean_size": 12.1}}}]}